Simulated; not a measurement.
{"property": "nucleation of a metal on a surface: a small cluster, flat against heaped", "metal": "Ag", "atoms": 2, "substrate": "bare α-Al₂O₃(0001)", "series": ["Ag clusters on bare α-Al₂O₃(0001), by the number of atoms", "Clusters of 2 atoms on bare α-Al₂O₃(0001), by the metal", "Clusters of 2 Ag atoms, by the substrate"], "slab": "The slab was cut from the bulk crystal, with 4 Al–O₃–Al layers, of which the lowest is held. Its back is bare and relaxed. Its cell has 140 atoms.", "method": "Plane-wave PAW DFT, with a dipole correction, a 2×2 k-mesh and 0.03 eV of Gaussian smearing, from which the energies are extrapolated to none. r²SCAN+rVV10 (cutoff 570 eV) chose the structures. PBEsol (510 eV) and rev-vdW-DF2 (510 eV) relaxed those again wherever they give a value, with no wider search. All are on r²SCAN+rVV10's lattice. HSE06+D3(BJ) (510 eV) gives single points on r²SCAN+rVV10's structures. In the DFT code each final energy had a search for lower electronic states with collinear spins, which doesn't try every magnetic order. There is no spin–orbit, zero-point or thermal term, and no vibrations were calculated. The free atom is in each method's lowest state, which needn't be the real atom's.", "search": "The learned potentials PET-MAD-S v1.6.0 and PET-OMat-S v1.0.0 (with D3) and a third one relaxed 350 random, grown and altered starts, and any that split or came within 4.3 Å of its periodic image was dropped. r²SCAN+rVV10 at 450 eV on a 1×1 k-mesh shifted off Γ began to relax 11 of their low structures, and went on with 7, of which 3 had the full settings. A potential also chose some of the relaxations' steps, but every structure here ends on DFT's own forces (at most 0.06 eV/Å, or 0.08 in the other relaxed methods).", "definitions": "A cluster is heaped if an atom sits on top of others, or stands over 1.2 Å above one and clearly further from the slab, so an upright one counts. Any other is called flat, and can be tilted, puckered or even three-dimensional. Either may be a saddle. One under which a bond of the slab has parted counts apart, as reacted. Reactions, alloying and defects weren't searched for. But for their difference, the energies are of the lower of flat and heaped, and a positive binding is a gain.", "known_errors": "This method missed our own marks against measurements. In r²SCAN+rVV10, dimers' binding on metals had a median error of 47% (0.09 eV; always guessing the measured median gives 34%), too strong in 6 of 14, with the right sign in 10 of 11 changes over 0.1 eV. Lone atoms' binding, nearly all on metals, had a median error of 26% (0.53 eV; always guessing the measured median gives 15%), too strong in 21 of 26, with the right sign in 48 of 62 changes over 0.1 eV. Whether the flat cluster of six is the lower gave the observed wetting in 50 of 59 pairs, and wrongly said 'wets' in 9 and 'does not wet' in 0, while guessing that metals alone are wetted gets 50. No nitride, silica or passivated face was among these. A search of twice the effort from another seed, on 25 random pairs of this sort, ended over 0.1 eV lower for 8 of 129 structures and as much higher for 1 (by at most 1.2 eV, or 11% of that one's binding against free atoms). It found 6 forms that the first hadn't, and missed 3. With a denser mesh (and a metal one layer thicker) or a wider sheet, the binding per atom of 12 clusters of four against free atoms moved by at most 0.09 eV (2%). Heaped less flat moved by at most 0.11 eV (10% of its mean size), but for one case whose new search missed the lowest heap, by 2.0 eV.", "note": "Its flat form's atoms differ in height by 1.2 Å, so that form isn't a level layer.", "energies_eV": {"heaped less flat, for the whole cluster (positive if flat is lower)": {"r²SCAN+rVV10": 0.72, "PBEsol": 0.76, "rev-vdW-DF2": 0.59, "HSE06+D3(BJ)": 0.86}, "binding per atom, against lone adatoms": {"r²SCAN+rVV10": 0.93, "PBEsol": 1.09, "rev-vdW-DF2": 0.97, "HSE06+D3(BJ)": 1.01}, "binding of the last atom, against a lone adatom": {"r²SCAN+rVV10": 1.87, "PBEsol": 2.17, "rev-vdW-DF2": 1.94, "HSE06+D3(BJ)": 2.01}, "energy per atom over the bulk metal": {"r²SCAN+rVV10": 1.35, "PBEsol": 1.33, "rev-vdW-DF2": 1.14}, "binding per atom, against free atoms": {"r²SCAN+rVV10": 1.82, "PBEsol": 1.76, "rev-vdW-DF2": 1.63, "HSE06+D3(BJ)": 1.75}}, "agreement_on_the_sign": {"heaped less flat, for the whole cluster (positive if flat is lower)": "all 4 methods agree", "binding per atom, against lone adatoms": "all 4 methods agree"}, "structures_in_r²SCAN+rVV10": {"surface_cell_ang": [[12.58, 0.0], [-6.29, 10.89]], "flat": {"shape": "a line", "raised_atoms": 0, "distances_between_neighbours_ang": [2.6], "each_atom's_nearest_in_the_slab_ang": ["O 2.29, O 2.55", "Al 2.60"], "heights_over_the_clean_slab's_highest_atom_but_H_ang": [1.84, 3.03], "largest_move_of_a_slab_atom_but_H_ang": 0.56, "bader_charge_e": 0.0, "atoms'_Hirshfeld_moments_muB": [0.0, 0.0], "moment_of_the_cell_muB": 0.0, "highest_filled_and_lowest_empty_level_on_the_mesh_from_the_vacuum_eV": [-5.26, -2.39], "binding_within_the_cluster_lifted_off_and_frozen_eV": 1.76, "binding_of_that_frozen_cluster_to_the_slab_eV": 1.88, "distance_to_its_periodic_image_ang": 10.3, "atoms_from_its_middle_ang": ["Ag 0.53 -1.03 -0.60", "Ag -0.53 1.03 0.60"], "nearest_slab_atoms_ang": ["O 0.00 -2.00 -2.59", "O 0.87 0.45 -2.64", "Al -0.65 1.04 -2.00", "O 2.53 -1.58 -2.54", "Al 1.13 -1.01 -3.76", "O -1.90 0.00 -2.60"]}, "heaped": {"shape": "a line", "raised_atoms": 1, "distances_between_neighbours_ang": [2.53], "each_atom's_nearest_in_the_slab_ang": ["O 4.73", "O 2.50, O 2.51, O 2.53"], "heights_over_the_clean_slab's_highest_atom_but_H_ang": [4.39, 1.87], "largest_move_of_a_slab_atom_but_H_ang": 0.1, "bader_charge_e": -0.03, "atoms'_Hirshfeld_moments_muB": [0.0, 0.0], "moment_of_the_cell_muB": 0.0, "highest_filled_and_lowest_empty_level_on_the_mesh_from_the_vacuum_eV": [-4.83, -2.15], "binding_within_the_cluster_lifted_off_and_frozen_eV": 1.78, "binding_of_that_frozen_cluster_to_the_slab_eV": 1.14, "distance_to_its_periodic_image_ang": 12.6, "atoms_from_its_middle_ang": ["Ag 0.03 0.08 1.26", "Ag -0.03 -0.08 -1.26"], "nearest_slab_atoms_ang": ["O -0.29 1.36 -3.29", "O 1.34 -0.65 -3.28", "O -1.21 -1.05 -3.28", "Al -0.05 -0.11 -4.49", "Al 2.65 0.41 -3.03", "Al -1.86 1.96 -3.03", "Al -0.95 -2.72 -3.06"]}}, "states_in_HSE06+D3(BJ)": {"flat": {"moment_of_the_cell_muB": 0.0, "highest_filled_and_lowest_empty_level_on_the_mesh_from_the_vacuum_eV": [-5.48, -2.07]}, "heaped": {"moment_of_the_cell_muB": 0.0, "highest_filled_and_lowest_empty_level_on_the_mesh_from_the_vacuum_eV": [-4.91, -1.93]}, "clean slab": {"band_edges_from_the_vacuum_on_a_3x3_mesh_through_Gamma_eV": [-7.36, -1.19]}, "D3's_part_of_heaped_less_flat_which_can_jump_with_coordination_eV": 0.18}, "lone_adatom": {"binding_against_the_free_atom_eV": {"r²SCAN+rVV10": 0.89, "PBEsol": 0.67, "rev-vdW-DF2": 0.65, "HSE06+D3(BJ)": 0.74}, "in_r²SCAN+rVV10": {"each_atom's_nearest_in_the_slab_ang": ["O 2.46, O 2.50, Al 2.63"], "heights_over_the_clean_slab's_highest_atom_but_H_ang": [1.96], "largest_move_of_a_slab_atom_but_H_ang": 0.31, "bader_charge_e": 0.03, "atoms'_Hirshfeld_moments_muB": [0.6], "moment_of_the_cell_muB": 1.0, "highest_filled_and_lowest_empty_level_on_the_mesh_from_the_vacuum_eV": [-4.59, -3.28]}}, "free_atom's_unpaired_electrons": {"r²SCAN+rVV10": 1.0, "PBEsol": 1.0, "rev-vdW-DF2": 1.0, "HSE06+D3(BJ)": 1.0}, "bulk_metal_cohesive_energy_eV": {"r²SCAN+rVV10": 3.17, "PBEsol": 3.09, "rev-vdW-DF2": 2.77}, "clean_slab_in_r²SCAN+rVV10": {"band_edges_from_the_vacuum_on_a_3x3_mesh_through_Gamma_eV": [-6.64, -1.28]}, "run_times": ["relaxations with a learned potential, and not DFT, 6 runs (141 to 142 atoms): 1 to 14 s each on one shared H100.", "search for a cluster's structures on the learned potential PET-MAD-S v1.6.0, 2 runs (141 to 142 atoms): 363 to 846 s each on 8 vCPUs (AMD EPYC, Intel Xeon).", "search for a cluster's structures on the learned potential PET-OMat-S v1.0.0, 2 runs (141 to 142 atoms): 193 to 904 s each on 8 vCPUs (AMD EPYC, Intel Xeon).", "r²SCAN+rVV10 points of a first look at a cluster, in the DFT code, 5 runs (141 to 142 atoms): 86 to 218 s each on 8 vCPUs (AMD EPYC, Intel Xeon).", "r²SCAN+rVV10 points of a first look at a cluster (first steps chosen on PET-MAD-S v1.6.0, corrected to them), in the DFT code, 9 runs (141 to 142 atoms): 91 to 168 s each on 8 vCPUs (AMD EPYC, Intel Xeon).", "r²SCAN+rVV10 points of a first look at a cluster (first steps chosen on PET-OMat-S v1.0.0, corrected to them), in the DFT code, 3 runs (141 to 142 atoms): 93 to 99 s each on 8 vCPUs (AMD EPYC).", "r²SCAN+rVV10 points that relax a cluster (first steps chosen on PET-MAD-S v1.6.0, corrected to them), in the DFT code, 6 runs (141 to 142 atoms): 29 to 313 s each on 8 vCPUs (AMD EPYC, Intel Xeon).", "r²SCAN+rVV10 points that relax a cluster (first steps chosen on PET-OMat-S v1.0.0, corrected to them), in the DFT code (142 atoms): 278 s on 8 vCPUs (Intel Xeon).", "r²SCAN+rVV10 points that relax a cluster, in the DFT code, 2 runs (141 to 142 atoms): 81 to 93 s each on 8 vCPUs (AMD EPYC, Intel Xeon).", "r²SCAN+rVV10 points that relax a cluster, with the search for lower states (first steps chosen on PET-MAD-S v1.6.0, corrected to them), in the DFT code, 3 runs (141 to 142 atoms): 314 to 774 s each on 16 vCPUs (AMD EPYC, Intel Xeon).", "r²SCAN+rVV10 points that relax a cluster, with the search for lower states, in the DFT code, 2 runs (141 to 142 atoms): 257 to 474 s each on 16 vCPUs (AMD EPYC).", "PBEsol points that relax a cluster, with the search for lower states (first steps chosen on PET-MAD-S v1.6.0, corrected to them), in the DFT code, 2 runs (141 to 142 atoms): 132 to 317 s each on 16 vCPUs (Intel Xeon).", "rev-vdW-DF2 points that relax a cluster, with the search for lower states (first steps chosen on PET-MAD-S v1.6.0, corrected to them), in the DFT code, 2 runs (141 to 142 atoms): 292 to 458 s each on 16 vCPUs (AMD EPYC, Intel Xeon).", "HSE06+D3(BJ) single point of a cluster on its slab, with the search for lower states, in the DFT code, 3 runs (141 to 142 atoms): 36 to 47 s each on one H200.", "r²SCAN+rVV10 single points of a cluster lifted off its slab, with the search for lower states, in the DFT code, 2 runs (2 atoms): 25 to 35 s each on 8 vCPUs (AMD EPYC).", "PBEsol points that relax a cluster, with the search for lower states, in the DFT code (142 atoms): 266 s on 16 vCPUs (Intel Xeon).", "rev-vdW-DF2 points that relax a cluster, with the search for lower states, in the DFT code (142 atoms): 108 s on 16 vCPUs (AMD EPYC).", "r²SCAN+rVV10 relaxation of a clean slab (140 atoms): 141 s on 16 vCPUs (AMD EPYC).", "test of whether clusters break a slab's bonds, on the learned potential PET-MAD-S v1.6.0 (144 atoms): 335 s on 4 vCPUs (AMD EPYC).", "test of whether clusters break a slab's bonds, on the learned potential PET-OMat-S v1.0.0 (144 atoms): 239 s on 4 vCPUs (AMD EPYC).", "drawing of a cluster's random starts, 14 runs (141 to 146 atoms): 2 to 3 s each on 4 vCPUs (AMD EPYC).", "PBEsol relaxation of a clean slab, 2 runs (140 atoms): 16 to 102 s each on 16 vCPUs (AMD EPYC).", "rev-vdW-DF2 relaxation of a clean slab, 2 runs (140 atoms): 31 to 101 s each on 16 vCPUs (AMD EPYC).", "r²SCAN+rVV10 single point of a clean slab, with the search for lower states, in the DFT code (140 atoms): 116 s on 16 vCPUs (AMD EPYC).", "r²SCAN+rVV10 states of a free atom in the DFT code (1 atoms): 38 s on 8 vCPUs (AMD EPYC).", "r²SCAN+rVV10 relaxation of a bulk metal in the DFT code (1 atoms): 9 s on 8 vCPUs (AMD EPYC).", "r²SCAN+rVV10 single point of a clean slab, for its band edges, in the DFT code (140 atoms): 9 s on one H200.", "PBEsol single point of a clean slab, with the search for lower states, in the DFT code (140 atoms): 68 s on 16 vCPUs (AMD EPYC).", "PBEsol states of a free atom in the DFT code (1 atoms): 12 s on 8 vCPUs (AMD EPYC).", "PBEsol relaxation of a bulk metal in the DFT code (1 atoms): 8 s on 8 vCPUs (AMD EPYC).", "rev-vdW-DF2 single point of a clean slab, with the search for lower states, in the DFT code (140 atoms): 81 s on 16 vCPUs (AMD EPYC).", "rev-vdW-DF2 states of a free atom in the DFT code (1 atoms): 23 s on 8 vCPUs (AMD EPYC).", "rev-vdW-DF2 relaxation of a bulk metal in the DFT code (1 atoms): 9 s on 8 vCPUs (AMD EPYC).", "HSE06+D3(BJ) single point of a clean slab, with the search for lower states, in the DFT code (140 atoms): 42 s on one H200.", "HSE06+D3(BJ) states of a free atom in the DFT code (1 atoms): 24 s on 8 vCPUs (AMD EPYC).", "HSE06+D3(BJ) single point of a clean slab, for its band edges, in the DFT code (140 atoms): 13 s on one H200."]}